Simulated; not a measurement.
{"series": "Sn at the grain boundaries of Ni (fcc)", "what_changes": "the boundary", "about": "These values are gathered from the members' own records, and the series may have further members that aren't given here. A pair of members is compared in the methods that have both. The methods disagree on it if two put it in opposite orders, each by more than any stated margin, and it's otherwise too close to tell if one is within that margin. Signs are counted likewise. A percentage is null where the mean size is within the margin. Agreement between methods doesn't show that they're right.", "quantities": [{"quantity": "segregation energy, in eV: the guest's lowest form at the boundary less its lowest in the bulk, so negative where it's bound", "methods_and_checks": ["In our tests on 14 cases in metals, twice the area moved the lowest segregation energy by 0.04 eV on average (6% of the mean size, and at most 0.20 eV), and the change in the work of separation by 0.05 eV on average (5% of the mean size, and at most 0.39 eV). Harder searches on other potentials found a form over 0.05 eV lower, in the bulk or at the boundary, in none of 40 random cases, and on the faces in 1 of 40. This sort missed its lab check, of segregation energies in metals. Differences between guests' enthalpies in one metal were off by 0.43 eV, or 139% of their measured size. The median of three of our higher-energy boundaries stood for a polycrystal. Ours is the lowest site's energy at 0 K, while a measurement is made hot, and averages over many sites."], "members": [{"member": "Σ9 (221)[1-10] symmetric tilt boundary"}, {"member": "Σ5 (310)[001] symmetric tilt boundary"}, {"member": "Σ5 (210)[001] symmetric tilt boundary"}]}, {"quantity": "change in the ideal work of separation, in eV for each guest, when the boundary is parted into two free faces, with the guest in its lowest form on or just under either face", "methods_and_checks": ["In our tests on 14 cases in metals, twice the area moved the lowest segregation energy by 0.04 eV on average (6% of the mean size, and at most 0.20 eV), and the change in the work of separation by 0.05 eV on average (5% of the mean size, and at most 0.39 eV). Harder searches on other potentials found a form over 0.05 eV lower, in the bulk or at the boundary, in none of 40 random cases, and on the faces in 1 of 40. This sort passed its lab check, of the sign of a guest's effect on cohesion in metals. Most of those measurements are loose, and the size of the change is unchecked."], "members": [{"member": "Σ9 (221)[1-10] symmetric tilt boundary"}, {"member": "Σ5 (310)[001] symmetric tilt boundary"}, {"member": "Σ5 (210)[001] symmetric tilt boundary"}]}]}